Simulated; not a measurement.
{"formula": "Y3Pt2", "space_group": "R-3", "property": "electric field gradients and quadrupole couplings", "method": {"name": "r²SCAN", "program": "dft", "known_error": "These runs use's own PAW data, which differ from the ground state's."}, "notes": ["The gradients are for atoms at rest. Vzz is the tensor's principal value of largest size. A site's number counts its element's sites in the structure's order.", "Spin–orbit coupling is left out, which can move the gradients at and beside Pt. In our tests it moved some heavy elements' by next to nothing, and Bi's in Bi₂Se₃ by over half.", "We haven't compared a gradient at Pt with measurement, so the known error doesn't cover it."], "caution": "Some of these results are doubtful; see the notes after them.", "values": {"sites": {"Y1": {"Vzz_1e21_V_per_m2": 1.71, "asymmetry": 0.0}, "Y2": {"Vzz_1e21_V_per_m2": 3.96, "asymmetry": 0.0}, "Y3": {"Vzz_1e21_V_per_m2": 4.89, "asymmetry": 0.57}, "Pt": {"Vzz_1e21_V_per_m2": -23.2, "asymmetry": 0.18, "Vzz_axis": "at 72° to its shortest bond (to Y)"}}}, "structure": {"cell": {"a": 8.695, "c": 16.728}, "sites": [["Y", "3a", 0, 0, 0], ["Y", "6c", 0, 0, 0.1985], ["Y", "18f", 0.0085, 0.259, 0.5924], ["Pt", "18f", 0.0165, 0.6177, 0.5707]], "relaxed_in": "r²SCAN", "starting_structure": "a guess, made by putting other elements into another crystal's structure, and relaxing or resizing it with learned potentials"}, "ground_state": {"method": "r²SCAN", "program": "dft", "energy_above_hull_meV_per_atom": 11, "magnetic_order": "none"}, "notes_on_the_results": {"notes": ["By Löwdin's projections in the DFT code, Pt's d orbitals hold 9.04 electrons, and dxy + dx²−y² − (dxz + dyz)/2 − dz² is 0.00, with z along the axis of Vzz. These counts move charge from anions to cations, so they compare only between sites with like neighbours, and to about 0.03 electron. A positive imbalance makes Vzz more positive, but uneven p orbitals, which aren't counted, often outweigh it.", "The gradient at Pt is what is left of large parts that cancel.", "At Y1, Y2 and Y3, a coarser mesh of k-points may change the gradient by up to a quarter, or by 0.04 × 10²¹ V/m² where it is small."]}, "run_times": {"this_property": ["r²SCAN single point with electric field gradients (15 atoms, 640 k-points): 53 s on 16 vCPUs (Intel Xeon).", "r²SCAN single point with electric field gradients on a coarser k-mesh as a check (15 atoms, 324 k-points): 64 s on 4 vCPUs (Intel Xeon).", "r²SCAN single point (15 atoms, 324 k-points): 20 s on 16 vCPUs (Intel Xeon).", "Together these used 24 vCPU-minutes."]}}